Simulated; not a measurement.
{"formula": "V3MoRu", "space_group": "C2/m", "property": "Bader charges", "method": {"name": "r²SCAN, with Bader's analysis of the density", "program": "our DFT code", "known_error": "In our tests on over 100 crystals, our DFT code's and VASP's mean charges of an element differed by 0.01 e in the median, and by about 0.3 e at most, in perchlorates, where our DFT code's match a calculation with all the electrons."}, "notes": ["Sites are numbered by element in the order of the structure's list, and are given only where an element's atoms differ by 0.05 e or more.", "A Bader charge is not an oxidation state: in a salt it's usually smaller, and in an alloy it also counts how the atoms share the space.", "Our own script averages the atoms' charges, and gives any maximum of the density on a bond between two like atoms of a non-metal or metalloid to those atoms.", "Electrons between the atoms, as in an electride, count as an atom's unless the density has a maximum there."], "structure": {"cell": {"a": 12.459, "b": 4.252, "c": 5.204, "beta": 97.96}, "sites": [["V", "4i", 0.0021, 0, 0.2484], ["V", "4i", 0.1985, 0, 0.6503], ["V", "4i", 0.3997, 0, 0.0497], ["Mo", "4i", 0.3992, 0, 0.5509], ["Ru", "4i", 0.1997, 0, 0.1444]], "relaxed_in": "r²SCAN", "starting_structure": "a guess, made by putting other elements into another crystal's structure, and relaxing or resizing it with learned potentials"}, "values": {"mean_charges_e": {"V": 0.66, "Mo": -0.6, "Ru": -1.4}, "charges_of_unlike_sites_e": {"V1": 0.53, "V2": 0.81, "V3": 0.65}, "mean_basin_volumes_Å3": {"V": 10.8, "Mo": 17.2, "Ru": 18.6}}, "ground_state": {"method": "r²SCAN", "program": "our DFT code", "energy_above_hull_meV_per_atom": 0, "magnetic_order": "none"}, "run_times": {"this_property": ["Our DFT code, r²SCAN single point with Bader charges (10 atoms, 672 k-points): 22 s on 16 vCPUs (AMD EPYC)."]}}